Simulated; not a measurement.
{"series": "Interstitials at the coherent twin boundary on (1 1 1) in fcc Ir", "what_changes": "the guest", "about": "These values are gathered from the members' own records, and the series may have further members that aren't given here. A pair of members is compared in the methods that have both. The methods disagree on it if two put it in opposite orders, each by more than any stated margin, and it's otherwise too close to tell if one is within that margin. Signs are counted likewise. A percentage is null where the mean size is within the margin. Agreement between methods doesn't show that they're right.", "quantities": [{"quantity": "the segregation energy on the lowest site found in the fault's own layers, in eV", "methods_and_checks": ["Each energy is against a site far from the fault, and is negative where the fault binds the guest. r²SCAN relaxed a member in the DFT code, with plane waves and PAW, and any other functional is a single point on that structure, scaled to its own volume but for HSE06 and TASK. These segregation energies haven't been checked against measurements."], "members": [{"member": "interstitial H", "r2SCAN": -0.002, "PBEsol": 0.009, "RPBE": 0.004}, {"member": "interstitial He", "r2SCAN": -0.123, "PBEsol": -0.091, "RPBE": -0.112}, {"member": "interstitial B", "r2SCAN": 0.213, "PBEsol": 0.224, "RPBE": 0.209}, {"member": "interstitial C", "r2SCAN": 0.11, "PBEsol": 0.14, "RPBE": 0.126}, {"member": "interstitial N", "r2SCAN": -0.033, "PBEsol": -0.021, "RPBE": -0.022}, {"member": "interstitial O", "r2SCAN": -0.033, "PBEsol": -0.018, "RPBE": -0.021}, {"member": "interstitial F", "r2SCAN": -0.08, "PBEsol": -0.073, "RPBE": -0.069}], "agreement": {"margin": 0.01, "all methods": {"on_each_member's_sign": {"agree": 6, "disagree": 0, "too_close_to_tell": 1}, "on_each_pair's_order": {"agree": 20, "disagree": 0, "too_close_to_tell": 1}}, "PBEsol against r2SCAN": {"on_each_member's_sign": {"agree": 6, "disagree": 0, "too_close_to_tell": 1}, "on_each_pair's_order": {"agree": 20, "disagree": 0, "too_close_to_tell": 1}, "mean_difference": 0.0169, "mean_absolute_difference_as_percent_of_the_mean_size": 19.9, "mean_absolute_difference_in_changes_between_members_as_percent_of_their_mean_size": 8.2}, "RPBE against r2SCAN": {"on_each_member's_sign": {"agree": 6, "disagree": 0, "too_close_to_tell": 1}, "on_each_pair's_order": {"agree": 20, "disagree": 0, "too_close_to_tell": 1}, "mean_difference": 0.009, "mean_absolute_difference_as_percent_of_the_mean_size": 12.0, "mean_absolute_difference_in_changes_between_members_as_percent_of_their_mean_size": 5.1}}}]}